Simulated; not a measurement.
{"series": "Defects on a site of B in zinc-blende BAs, at the charge +2", "what_changes": "the guest", "about": "These values are gathered from the members' own records, and the series may have further members that aren't given here. A pair of members is compared in the methods that have both. The methods disagree on it if two put it in opposite orders, each by more than any stated margin, and it's otherwise too close to tell if one is within that margin. Signs are counted likewise. A percentage is null where the mean size is within the margin. Agreement between methods doesn't show that they're right.", "quantities": [{"quantity": "the relaxation volume with the Fermi level tied to the conduction band's edge, in Å³", "methods_and_checks": ["Plane-wave PAW DFT, from supercells' stresses, with each method on its own lattice. Against measurements, and as a share of their mean size, HSE06 missed the volumes of 12 dopants in Si, Ge, GaAs and diamond by 20% on average, the pressure shifts of 16 levels in Si, Ge, GaAs and InP by 19%, and the traceless dipoles of 6 defects in Si and diamond by 26%, with every clear sign right. Most of those levels' shifts are largely the band's own. No other host was checked, and so no oxide or nitride."], "members": [{"member": "As on a site of B", "HSE06": 15.0, "DD-r²SCAN": 15.2, "r²SCAN": 15.4}, {"member": "Bi on a site of B", "HSE06": 26.3, "DD-r²SCAN": 26.9, "r²SCAN": 27.4, "HSEsol": 25.6}, {"member": "Sb on a site of B", "HSE06": 23.1, "DD-r²SCAN": 23.6, "r²SCAN": 23.9}], "agreement": {"margin": 0.7, "all methods": {"on_each_member's_sign": {"agree": 3, "disagree": 0}, "on_each_pair's_order": {"agree": 3, "disagree": 0}}, "DD-r²SCAN against HSE06": {"on_each_member's_sign": {"agree": 3, "disagree": 0}, "on_each_pair's_order": {"agree": 3, "disagree": 0}, "mean_difference": 0.433, "mean_absolute_difference_as_percent_of_the_mean_size": 2.0, "mean_absolute_difference_in_changes_between_members_as_percent_of_their_mean_size": 3.5}, "r²SCAN against HSE06": {"on_each_member's_sign": {"agree": 3, "disagree": 0}, "on_each_pair's_order": {"agree": 3, "disagree": 0}, "mean_difference": 0.767, "mean_absolute_difference_as_percent_of_the_mean_size": 3.6, "mean_absolute_difference_in_changes_between_members_as_percent_of_their_mean_size": 6.2}}}]}